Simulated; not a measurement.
{"series": "Adsorption of NMe3 on TiN(111)", "what_changes": "how the surface is ended", "about": "These values are gathered from the members' own records, and the series may have further members that aren't given here. A pair of members is compared in the methods that have both. The methods disagree on it if two put it in opposite orders, each by more than any stated margin, and it's otherwise too close to tell if one is within that margin. Signs are counted likewise. A percentage is null where the mean size is within the margin. Agreement between methods doesn't show that they're right.", "quantities": [{"quantity": "adsorption energy, in eV", "methods_and_checks": ["Plane-wave PAW DFT, with one adsorbate in a periodic slab's cell. A learned potential proposed the poses, r²SCAN+rVV10 relaxed the best, and the other functionals took its lowest structure, which they relaxed again on metals and left as it was elsewhere, so another form may be lower in them. Each value is for the lowest structure found in which the adsorbate stays whole, counted from the clean slab and the free adsorbate, and is negative for binding. A member that reacted in every start, or in effect in its lowest structure, is missing. Reactions weren't searched for and no barrier was calculated, so a member with no remark on a lower product may be only metastable too. Members can also differ in their cell, as each one's coverage shows, and unlike surfaces in their slab's thickness and in how fully they're ended."], "members": [{"member": "TiN(111), with a full layer of NH in the places of the next N", "note": "1.1 per nm²; hydrogen-bonded; its class is unchecked against measurements", "r²SCAN+rVV10": -0.44, "rev-vdW-DF2": -0.42, "vdW-DF2": -0.43}, {"member": "TiN(111), with a full layer of O in the places of the next N", "note": "1.1 per nm²; N bonded to the surface's Ti at 2.13 Å, with 3 Ti–N bonds of the slab opened; its class is unchecked against measurements", "r²SCAN+rVV10": -1.19, "rev-vdW-DF2": -1.05, "vdW-DF2": -1.57}, {"member": "TiN(111), with a full layer of O in the places of the next N, and H on one O in three", "note": "1.1 per nm²; N bonded to the surface's H at 1.16 Å, hydrogen-bonded; its class is unchecked against measurements", "r²SCAN+rVV10": -1.14, "rev-vdW-DF2": -1.1}], "agreement": {"margin": 0.05, "all methods": {"on_each_member's_sign": {"agree": 3, "disagree": 0}, "on_each_pair's_order": {"agree": 2, "disagree": 0, "too_close_to_tell": 1}}, "rev-vdW-DF2 against r²SCAN+rVV10": {"on_each_member's_sign": {"agree": 3, "disagree": 0}, "on_each_pair's_order": {"agree": 2, "disagree": 0, "too_close_to_tell": 1}, "mean_difference": 0.0667, "mean_absolute_difference_as_percent_of_the_mean_size": 7.2, "mean_absolute_difference_in_changes_between_members_as_percent_of_their_mean_size": 16.0}, "vdW-DF2 against r²SCAN+rVV10": {"on_each_member's_sign": {"agree": 2, "disagree": 0}, "on_each_pair's_order": {"agree": 1, "disagree": 0}, "mean_difference": -0.185, "mean_absolute_difference_as_percent_of_the_mean_size": 23.9, "mean_absolute_difference_in_changes_between_members_as_percent_of_their_mean_size": 52.0}}}]}